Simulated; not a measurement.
{"series": "Adsorption of SiMe3Cl on hydroxylated HfO₂, beyond DFT", "what_changes": "its form and face", "about": "These values are gathered from the members' own records, and the series may have further members that aren't given here. A pair of members is compared in the methods that have both. The methods disagree on it if two put it in opposite orders, each by more than any stated margin, and it's otherwise too close to tell if one is within that margin. Signs are counted likewise. A percentage is null where the mean size is within the margin. Agreement between methods doesn't show that they're right.", "quantities": [{"quantity": "adsorption energy, in eV", "methods_and_checks": ["Plane-wave PAW DFT, with one adsorbate in a periodic slab's cell. A learned potential proposed the poses, r²SCAN+rVV10 relaxed the best, and the other functionals took its lowest structure, which they relaxed again on metals and left as it was elsewhere, so another form may be lower in them. Each value is for the lowest structure found in which the adsorbate stays whole, counted from the clean slab and the free adsorbate, and is negative for binding. A member that reacted in every start, or in effect in its lowest structure, is missing. Reactions weren't searched for and no barrier was calculated, so a member with no remark on a lower product may be only metastable too. Members can also differ in their cell, as each one's coverage shows, and unlike surfaces in their slab's thickness and in how fully they're ended. The methods beyond DFT are single points on r²SCAN+rVV10's structures. The RPA takes the whole slab and PBEsol's orbitals, and rSE adds renormalised single excitations. A CCSD(T)-corrected value is RPA+rSE's on the slab, or failing that r²SCAN+rVV10's, plus CCSD(T)'s difference from it on a capped cluster."], "members": [{"member": "hydroxylated monoclinic HfO₂(-111), with 2.3 terminal OH and 2.3 bridging OH per nm²", "note": "0.8 per nm²; Cl bonded to the surface's Hf at 2.85 Å; the search also met a lower product of a reaction, at -1.88 eV in r²SCAN+rVV10; in r²SCAN+rVV10 its class is unchecked against measurements; in RPA+rSE its class is unchecked against measurements", "RPA+rSE": -0.83, "RPA": -0.64, "r²SCAN+rVV10": -0.85, "rev-vdW-DF2": -0.68, "RPBE-D3": -0.7, "HSE06-D3": -0.95, "ωB97M-V": -0.9}, {"member": "hydroxylated monoclinic HfO₂(001), with 7.6 bridging OH per nm²", "note": "0.9 per nm²; Cl partly bonded to the surface's Hf at 3.17 Å, hydrogen-bonded; the search also met a lower product of a reaction, at -1.40 eV in r²SCAN+rVV10; in r²SCAN+rVV10 its class is unchecked against measurements; in RPA+rSE its class is unchecked against measurements", "RPA+rSE": -0.63, "RPA": -0.47, "r²SCAN+rVV10": -0.66, "rev-vdW-DF2": -0.54, "RPBE-D3": -0.57, "HSE06-D3": -0.75, "ωB97M-V": -0.71}, {"member": "amorphous HfO₂ with 6.7 OH per nm²", "note": "0.8 per nm²; Cl bonded to the surface's Hf at 3.07 Å, reaching below the outermost atoms; in r²SCAN+rVV10 its class is unchecked against measurements; in RPA+rSE its class is unchecked against measurements", "RPA+rSE": -0.83, "RPA": -0.64, "r²SCAN+rVV10": -0.86, "rev-vdW-DF2": -0.72, "RPBE-D3": -0.82, "HSE06-D3": -1.03, "ωB97M-V": -0.94}], "agreement": {"margin": 0.05, "all methods": {"on_each_member's_sign": {"agree": 3, "disagree": 0}, "on_each_pair's_order": {"agree": 2, "disagree": 0, "too_close_to_tell": 1}}, "RPA against RPA+rSE": {"on_each_member's_sign": {"agree": 3, "disagree": 0}, "on_each_pair's_order": {"agree": 2, "disagree": 0, "too_close_to_tell": 1}, "mean_difference": 0.18, "mean_absolute_difference_as_percent_of_the_mean_size": 23.6, "mean_absolute_difference_in_changes_between_members_as_percent_of_their_mean_size": 15.0}, "r²SCAN+rVV10 against RPA+rSE": {"on_each_member's_sign": {"agree": 3, "disagree": 0}, "on_each_pair's_order": {"agree": 2, "disagree": 0, "too_close_to_tell": 1}, "mean_difference": -0.0267, "mean_absolute_difference_as_percent_of_the_mean_size": 3.5, "mean_absolute_difference_in_changes_between_members_as_percent_of_their_mean_size": 5.0}, "rev-vdW-DF2 against RPA+rSE": {"on_each_member's_sign": {"agree": 3, "disagree": 0}, "on_each_pair's_order": {"agree": 2, "disagree": 0, "too_close_to_tell": 1}, "mean_difference": 0.117, "mean_absolute_difference_as_percent_of_the_mean_size": 15.3, "mean_absolute_difference_in_changes_between_members_as_percent_of_their_mean_size": 30.0}, "RPBE-D3 against RPA+rSE": {"on_each_member's_sign": {"agree": 3, "disagree": 0}, "on_each_pair's_order": {"agree": 2, "disagree": 0, "too_close_to_tell": 1}, "mean_difference": 0.0667, "mean_absolute_difference_as_percent_of_the_mean_size": 8.7, "mean_absolute_difference_in_changes_between_members_as_percent_of_their_mean_size": 60.0}, "HSE06-D3 against RPA+rSE": {"on_each_member's_sign": {"agree": 3, "disagree": 0}, "on_each_pair's_order": {"agree": 2, "disagree": 0, "too_close_to_tell": 1}, "mean_difference": -0.147, "mean_absolute_difference_as_percent_of_the_mean_size": 19.2, "mean_absolute_difference_in_changes_between_members_as_percent_of_their_mean_size": 40.0}, "ωB97M-V against RPA+rSE": {"on_each_member's_sign": {"agree": 3, "disagree": 0}, "on_each_pair's_order": {"agree": 2, "disagree": 0, "too_close_to_tell": 1}, "mean_difference": -0.0867, "mean_absolute_difference_as_percent_of_the_mean_size": 11.4, "mean_absolute_difference_in_changes_between_members_as_percent_of_their_mean_size": 20.0}}}]}